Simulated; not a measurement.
{"material": "amorphous Si₆₃Sc₂₉Al₈ oxynitride with 17% N", "family": "silicate, aluminate and oxynitride glasses", "design": {"Al": 8, "Mg": 0, "Sr": 0, "La": 0, "Y": 0, "Sc": 29, "Ta": 0, "Ti": 0, "nitrogen": 17}, "nominal_atomic_percent": {"Si": 23.57, "Sc": 10.85, "Al": 2.99, "O": 51.95, "N": 10.64}, "method": "One small cell of this glass, which a learned potential quenched from the melt. r²SCAN in the DFT code relaxed the atoms without spin, in a cell whose volume the potential had set, and HSE06 was run on the result. A gap lies between a cell's highest filled and lowest empty levels at Γ, so tail and defect states count. The formation energy is from the elements' crystals and O₂ and N₂ molecules, with no correction. The quench is many orders of magnitude faster than any real melt's, and the glass has no hydrogen or pores, so a deposited film may be denser or lighter. This composition may crystallise, unmix or lose nitrogen when it is really melted.", "check_against_measurements": "None of these values has been checked against measurements.", "atoms_in_the_cell": {"Al": 2, "N": 9, "O": 41, "Sc": 9, "Si": 19}, "shows_crystalline_order": false, "formation_energy_ev_per_atom": -2.751, "r2scan_gap_ev": 2.843, "hse06_gap_ev": 4.023, "relaxation": {"converged": true, "steps": 6, "energy_change_ev": -0.108, "largest_force_left_ev_per_angstrom": 0.023}, "structure_from_the_learned_potential": {"cubic_cell_side_angstrom": 10.14, "positions_angstrom": {"Al": [[0.393, 6.975, 5.559], [3.926, 0.943, 2.452]], "N": [[6.377, 5.563, 4.449], [2.677, 6.025, 8.961], [9.196, 4.221, 8.159], [3.554, 9.408, 3.146], [8.594, 4.503, 2.979], [1.656, 3.523, 10.107], [3.426, 0.329, 8.427], [0.567, 0.819, 7.822], [4.235, 6.712, 2.739]], "O": [[10.008, 9.598, 2.187], [6.979, 6.611, 2.118], [7.575, 6.359, 8.624], [8.139, 1.79, 7.647], [8.579, 9.37, 7.974], [4.638, 1.185, 0.772], [8.701, 5.216, 0.549], [5.963, 8.317, 4.013], [6.675, 8.179, 6.894], [2.49, 0.82, 5.889], [8.391, 9.998, 5.411], [9.6, 6.986, 2.373], [0.346, 5.233, 5.326], [1.845, 7.8, 1.863], [1.439, 7.281, 6.915], [8.87, 7.394, 6.042], [4.184, 4.122, 3.874], [4.788, 1.987, 6.553], [0.276, 2.538, 5.201], [3.848, 4.625, 1.221], [5.362, 0.799, 3.677], [4.759, 5.681, 6.858], [4.598, 9.583, 5.879], [0.142, 2.583, 1.921], [4.19, 4.129, 9.009], [3.997, 8.766, 0.609], [1.609, 0.826, 0.252], [7.075, 3.176, 9.597], [7.963, 1.086, 2.21], [0.716, 8.221, 4.318], [5.877, 9.753, 9.171], [0.034, 6.66, 9.12], [6.868, 2.952, 4.57], [1.55, 8.7, 9.117], [8.996, 0.963, 10.055], [1.897, 5.074, 2.945], [6.429, 3.601, 2.066], [2.656, 4.177, 6.815], [2.638, 2.079, 2.292], [7.998, 8.846, 0.685], [6.767, 4.074, 7.006]], "Sc": [[8.403, 3.035, 1.228], [0.633, 0.654, 5.677], [0.42, 3.957, 3.644], [6.772, 6.13, 6.564], [7.309, 1.087, 4.122], [0.654, 3.838, 6.742], [5.299, 3.193, 0.429], [7.141, 8.323, 9.138], [5.059, 3.72, 5.673]], "Si": [[3.563, 5.122, 7.761], [4.452, 10.054, 9.788], [3.865, 0.685, 6.735], [8.468, 5.924, 2.033], [9.135, 0.756, 8.408], [1.542, 2.273, 1.069], [1.46, 7.195, 8.524], [0.508, 8.174, 2.7], [8.755, 10.114, 1.269], [3.426, 8.131, 2.053], [4.789, 9.454, 4.282], [3.488, 5.111, 2.823], [5.868, 6.794, 3.352], [6.992, 4.215, 3.545], [1.759, 0.172, 8.892], [2.84, 4.615, 10.013], [7.735, 3.332, 8.066], [8.961, 5.605, 9.086], [8.108, 8.771, 6.455]]}}, "structure_relaxed_by_dft": {"cubic_cell_side_angstrom": 10.14, "positions_angstrom": {"Al": [[0.398, 6.971, 5.556], [3.919, 0.954, 2.457]], "N": [[6.377, 5.551, 4.43], [2.66, 6.039, 8.972], [9.198, 4.214, 8.168], [3.541, 9.407, 3.141], [8.596, 4.507, 2.962], [1.661, 3.529, 10.118], [3.425, 0.331, 8.437], [0.577, 0.836, 7.826], [4.229, 6.711, 2.737]], "O": [[10.013, 9.575, 2.168], [6.976, 6.63, 2.116], [7.556, 6.356, 8.612], [8.146, 1.782, 7.656], [8.584, 9.366, 7.964], [4.641, 1.191, 0.776], [8.672, 5.222, 0.542], [5.952, 8.316, 4.008], [6.683, 8.171, 6.892], [2.483, 0.8, 5.895], [8.388, 10.007, 5.402], [9.605, 6.979, 2.354], [0.338, 5.22, 5.344], [1.852, 7.792, 1.824], [1.43, 7.282, 6.921], [8.875, 7.406, 6.029], [4.152, 4.114, 3.907], [4.764, 1.983, 6.555], [0.312, 2.564, 5.231], [3.847, 4.609, 1.24], [5.351, 0.792, 3.706], [4.786, 5.715, 6.881], [4.583, 9.576, 5.887], [0.139, 2.586, 1.929], [4.183, 4.144, 9.024], [4.004, 8.762, 0.596], [1.622, 0.835, 0.268], [7.077, 3.158, 9.593], [7.964, 1.055, 2.199], [0.738, 8.187, 4.29], [5.881, 9.78, 9.157], [0.01, 6.661, 9.099], [6.908, 2.926, 4.554], [1.517, 8.713, 9.128], [9.022, 0.933, 10.051], [1.881, 5.082, 2.943], [6.424, 3.589, 2.063], [2.702, 4.211, 6.814], [2.63, 2.092, 2.312], [7.988, 8.824, 0.665], [6.756, 4.049, 7.007]], "Sc": [[8.447, 3.061, 1.203], [0.641, 0.675, 5.699], [0.437, 3.964, 3.671], [6.775, 6.12, 6.573], [7.293, 1.065, 4.1], [0.701, 3.852, 6.771], [5.312, 3.213, 0.42], [7.128, 8.337, 9.108], [5.015, 3.72, 5.682]], "Si": [[3.583, 5.156, 7.783], [4.461, 10.059, 9.791], [3.856, 0.67, 6.75], [8.46, 5.94, 2.02], [9.144, 0.746, 8.407], [1.548, 2.288, 1.08], [1.436, 7.211, 8.528], [0.523, 8.155, 2.681], [8.755, 10.084, 1.252], [3.425, 8.134, 2.042], [4.771, 9.442, 4.291], [3.477, 5.103, 2.831], [5.863, 6.791, 3.349], [7.007, 4.202, 3.545], [1.759, 0.183, 8.907], [2.831, 4.634, 10.032], [7.744, 3.322, 8.058], [8.942, 5.607, 9.075], [8.107, 8.773, 6.434]]}}, "run_times": ["a learned potential's quench at 7 K/ps in LAMMPS, 4 melts to a run, 4 runs (398 to 401 atoms): 4,934 to 5,042 s each on 4 vCPUs (AMD EPYC).", "a learned potential's quench of 6 small cells in LAMMPS (80 atoms): 306 s on 4 vCPUs (AMD EPYC).", "r²SCAN relaxation, 6 runs (78 to 80 atoms): 20 to 70 s each on 16 vCPUs (AMD EPYC, Intel Xeon).", "r²SCAN single point, 6 runs (78 to 80 atoms): 6 to 14 s each on 16 vCPUs (AMD EPYC, Intel Xeon).", "HSE06 single point, 6 runs (78 to 80 atoms): 14 to 27 s each on 16 vCPUs (AMD EPYC, Intel Xeon)."]}